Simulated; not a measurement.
{"reaction": "InCl3 + N2H4 → In(NH2NH)Cl2 + HCl", "what": "Protolysis in the gas: the NH2NH of N2H4 takes the place of Cl on In, and that leaves with its H.", "about": "One reaction of two uncharged molecules in the gas. The first is a precursor for atomic layer or chemical vapour deposition, a fragment of one or the product of its earlier exchanges, and the other a co-reactant, etchant, by-product or radical that it may meet. Such reactions run where doses overlap, and are only analogues of those on a surface. The reaction was listed by rule, so the same pair may react faster in another way, and its molecules may never have been made. Each is taken as a monomer, though some, such as BH3 and many of Al's, dimerise. Formulas show which atoms are joined, and no multiple bonds.", "method": {"program": "PySCF 2.15.1, in Gaussian basis sets with density fitting. Elements beyond Kr have scalar-relativistic core potentials, and lighter ones no relativity.", "search": "The learned potential OrbMol-v2 searched each molecule's shapes, conformers and spins. It sought the path from random guesses with the bonds half made, and by drawing the free molecules together, and followed each saddle down on both sides. Isomers of one complex are taken to interconvert freely.", "structures": "The lowest few forms of each molecule and the lowest path's saddles were relaxed in ωB97X-D3(BJ), in def2-TZVP with def2-SVP on C and H. So were that path's intermediates, and the reactants' complex and the deepest one where the potential binds them by over 34 kJ/mol, in one whole spin. That functional also gave the harmonic vibrations (by finite differences), the dipoles, the Mayer bond orders and the Hirshfeld charges, whose free atoms are spherical, spin-restricted Hartree–Fock ones.", "energies": "Single points on those structures in def2-TZVPD, with no counterpoise correction. ωB97M-V is the main method, and each molecule has the spin that is lowest in it. Open shells are unrestricted, and so is a singlet saddle, pair's complex or molecule with a partly filled d shell, where ωB97X-D3(BJ) finds that lower. Those states were tested for stability only in that functional, from which the others start. The d⁰ molecules of Cr, Ru and Os were tested too, unless a doubt says otherwise, but are taken as open shells only where all four functionals prefer that by 8 kJ/mol or more, since exact exchange favours it. Other singlet molecules are restricted and untested. r²SCAN has no exact exchange, and usually puts barriers too low. Spin–orbit coupling is left out, but for the levels of free O, OH and halogen atoms, which are from separate first-order PBE0 runs in our DFT code.", "CCSD(T)": "On restricted Hartree–Fock orbitals with a frozen core, in def2-TZVPP, plus MP2's change on going to def2-QZVPP. It isn't extrapolated to a complete basis. Transition metals' outer s and p shells, and the d shells of Ga to Br and In to I, are correlated in these valence bases with no counterpoise correction, which overbinds their saddles and complexes (by up to 26 kJ/mol, or 39%, in a few tests in MP2).", "thermal_terms": "Ideal gases at 1 bar, of rigid rotors with unscaled harmonic vibrations, each in one conformer. The entropy of modes under about 100 cm⁻¹ is damped by Grimme's formula. All the methods share these terms.", "rates": "Transition-state theory from the free reactants over each saddle, with Eckart's tunnelling. That is in series with their meeting, as hard spheres 5 Å across, and with the products' parting, by detailed balance with such a meeting (or for a single product, with its falling apart at kT/h). They're forward rates, in the limit of high pressure, with any complex in a steady state. An error of 10 kJ/mol changes one eightfold at 300 °C. The shared entropies' error can be tenfold too, and isn't in the spread."}, "known_errors": ["Against measurements on small molecules, ωB97M-V missed three of our five marks. Its reaction enthalpies are off by 7 kJ/mol on average (8%) in 27 cases with no transition metal, which passed, and by 20 (24%) in 14 with one, which missed. Its 16 rates of abstraction are off threefold on average, which passed. Its 12 other rates are off twentyfold, and their changes between like cases by 106%, which missed. The worst are its only two of transition metals: Ti(NMe2)4 with NH3 is ten million times too slow, for no known reason, and Fe(CO)4 with H2, which changes spin, 20,000 times too fast. Its 20 activation energies are off by 7 kJ/mol (42%), which missed. In that order CCSD(T), which lacks that Ti case, is off by 6%, 16%, elevenfold, eightfold and 21%. Four more cases have no calculated rate. Nearly all the rates are of silanes and germanes, and none is of Mo, W, Ru, Rh or Ir, nor of an exchange between centres, a silylation, an addition to an oxo or a transfer of O.", "In 47 random cases with a rate, most of them small, a separate search from other random starts gave one over ten times higher in 1 (2%), by 300,000 times, and over ten times lower in 2.", "DFT refines only the potential's lowest saddle for a stage, unless that fails. "], "molecules": {"InCl3": {"spin": "singlet", "reacting_bonds": ["In–Cl 2.28 Å, order 1.06"], "charges_e": ["In +0.67"], "dipole_D": 0.01, "symmetry_number": 6}, "N2H4": {"spin": "singlet", "reacting_bonds": ["H–N 1.02 Å, order 0.99"], "dipole_D": 2.04, "symmetry_number": 2}, "In(NH2NH)Cl2": {"spin": "singlet", "reacting_bonds": ["In–N 1.98 Å, order 1.09; summed over that group's 2 donor atoms, 1.12"], "charges_e": ["In +0.67"], "dipole_D": 4.09, "symmetry_number": 1}, "HCl": {"spin": "singlet", "reacting_bonds": ["H–Cl 1.28 Å, order 0.99"], "dipole_D": 1.26, "symmetry_number": 1}}, "reaction_enthalpy_at_298_K_kJ_mol": {"ωB97M-V": 90.7, "PW6B95-D3(BJ)": 94.7, "PBE0-D3(BJ)": 92.9, "r²SCAN-D4": 91.6, "CCSD(T)": 87.1, "range": "7.6 kJ/mol, 8% of their mean size", "signs": "agree"}, "of_which_zero_point_kJ_mol": -13.9, "reaction_entropy_at_298_K_J_mol_K": 0.1, "ωB97M-V_reaction_free_energy_at_1_bar_kJ_mol": {"100 °C": 91.0, "200 °C": 91.1, "300 °C": 91.1, "400 °C": 91.0}, "paths": [{"whole_spin": "singlet", "tries": 72, "path": "The lowest found. A lower one may exist.", "stages": [{"no_barrier": "On the potential the free products can fall together into the reactants' complex with no barrier. ωB97X-D3(BJ) single points at 20 places on that approach, from +0 to -254 kJ/mol over those molecules in their lowest spins, show none over 4 kJ/mol, though one between two of them wouldn't show, and that functional and basis tend to bind more than ωB97M-V does."}], "lowest_complexes_found": [{"what": "the reactants' complex", "enthalpy_over_the_free_reactants_at_298_K_kJ_mol": {"ωB97M-V": -125.8, "PW6B95-D3(BJ)": -116.8, "PBE0-D3(BJ)": -124.6, "r²SCAN-D4": -127.2, "range": "10.4 kJ/mol, 8% of their mean size", "signs": "agree"}, "entropy_at_298_K_J_mol_K": -143.4, "parting": ["In–Cl 2.33 Å, order 0.94", "H–N 1.02 Å, order 0.97"], "forming": ["In–N 2.28 Å, order 0.43; summed over that group's 2 donor atoms, 0.46", "H–Cl 2.56 Å, order 0.05"], "charge_on_the_first_reactants_atoms_e": -0.27}]}], "rates": {"no_saddle": "The methods enter only by the reaction's free energy, so their agreement says nothing of the rate's error.", "°C": [100, 200, 300, 400], "log10_rate_constant_cm3_per_molecule_and_s": {"ωB97M-V": [-22.1, -19.4, -17.6, -16.3], "PW6B95-D3(BJ)": [-22.7, -19.8, -18.0, -16.6], "PBE0-D3(BJ)": [-22.4, -19.7, -17.8, -16.5], "r²SCAN-D4": [-22.3, -19.5, -17.7, -16.4], "CCSD(T)": [-21.6, -19.0, -17.3, -16.1], "range": [1.1, 0.8, 0.7, 0.5]}, "ωB97M-V_log10_chance_per_collision": [-12.8, -10.1, -8.3, -7.1], "ωB97M-V_limited_at_300_°C_by": "the products' parting, so this is only a ceiling, and the need to line up can make the real rate far lower"}, "doubts": ["Some of these results are doubtful; see the notes after them."], "notes_on_the_results": {"doubts": ["At 100 °C and 1 bar a complex's free energy in ωB97M-V is 72 kJ/mol under both the free reactants' and the products'. So once collisions have cooled it the pair can be held there, and the products may come far more slowly than this rate, which counts only free reactants."]}, "run_times": ["search over shapes, conformers and spins, with the learned potential OrbMol-v2, 4 runs (2 to 8 atoms): 10 to 36 s each on 4 vCPUs (AMD EPYC).", "ωB97X-D3(BJ) relaxations and vibrations, and single points in four functionals, in PySCF, 2 runs (4 to 8 atoms): 74 to 268 s each on 8 vCPUs (AMD EPYC).", "ωB97X-D3(BJ) relaxations and vibrations, and single points in four functionals, in PySCF, 2 runs (2 to 6 atoms): 8 to 35 s each on 4 vCPUs (AMD EPYC).", "search for a reaction's path, with the learned potential OrbMol-v2 (10 atoms): 195 s on 16 vCPUs (Intel Xeon).", "ωB97X-D3(BJ) single points along a path, in PySCF (10 atoms): 302 s on 8 vCPUs (Intel Xeon).", "ωB97X-D3(BJ) relaxation of a complex, its vibrations, and single points in four functionals, in PySCF (10 atoms): 556 s on 8 vCPUs (AMD EPYC).", "CCSD(T) in a triple-zeta basis, and MP2 in that and a quadruple-zeta one, in PySCF, 2 runs (4 to 8 atoms): 120 to 600 s each on 8 vCPUs (AMD EPYC).", "CCSD(T) in a triple-zeta basis, and MP2 in that and a quadruple-zeta one, in PySCF, 2 runs (2 to 6 atoms): 4 to 22 s each on 4 vCPUs (AMD EPYC)."]}